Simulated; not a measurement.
{"material": "P4/mmm MnIr(112) on P2/c InTaO₄(110)", "family": "metals on semiconductors and insulators", "design": {"substrate": "InTaO4", "film": "MnIr", "fit": 1}, "method": "One abrupt interface between two stoichiometric slabs in vacuum, at 0 K, with the film strained to the substrate. Indices are on the axes of each space group's standard setting. Each crystal was relaxed beforehand in r²SCAN+rVV10 in VASP. The learned potential PET-MAD ranked its faces and endings, and with D3 chose the arrangement, and but for magnetic metals and some other magnets set the film's thinning and inner displacements and each slab's far face, which DFT holds as they are. r²SCAN+rVV10 in our DFT code (PAW, 480 eV, dipole correction) relaxed up to 6 Å on each side of the interface, and the same atoms of each slab alone, for up to three pairs of endings. The values are those of the pair with the highest work of separation less the cost of its two cuts, which is the potential's less what the bare slabs gain in DFT. Band edges are those of the unstrained bulk crystals in HSE06, plus any spin–orbit shift from r²SCAN in VASP, lined up by the atoms' potentials in each slab's middle, and followed to the interface along any field there.", "check_against_measurements": {"summary": "The barriers were compared with published measurements on 249 pairs, whatever face was measured and with a pair's two barriers related by its measured gap, and were 0.45 eV off for electrons and 0.53 for holes (root mean square), with the largest misses on wide gaps. Their differences between two substrates under one metal beat predicting none, though for electrons only narrowly without the gaps of over 5 eV, but those between two metals on one substrate didn't: they were 0.44 eV off against 0.38, though 70% of those measured at 0.2 eV or more had the right sign. The works were compared with those of 62 pairs, mostly from liquid drops on ceramics or glass and then raised by 28% (the median by which the solid metals' calculated surface energies exceed their liquids' measured surface tensions), and were 0.76 J/m² too high on average, most of all on nitrides, SiC and diamond, and their differences were worse than predicting none (1.04 against 0.54 J/m²). The dipole is unchecked. Where two metals' barriers were calculated to differ by 0.65 eV or more, the measured difference was typically a third of that, so a ranking of metals is the calculation's, and may not hold in real contacts. The 25 electron barriers that were calculated at 0.6 eV or less, with 1.5 eV or more for holes, were 0.5 eV too low on average. About a fifth of the library was added after this comparison: most of its magnets, ordered alloys and semimetals, every crystal of over 24 atoms, and those with Pr, Nd or a noble gas. Eleven electron barriers with those metals, seven of them Cr's, were then 0.77 eV off, or 0.43 without Cr on BN, which was 2.2 eV too low. Three more were stopped unfinished.", "properties": {"electron barrier": {"bar": "missed, with an error in a change of substrate of 0.63 eV, against a bar of 0.40 and 1.31 for predicting no change", "least_change_taken_as_resolved": "0.65 eV"}, "hole barrier": {"bar": "missed, with an error in a change of substrate of 0.80 eV, against a bar of 0.40 and 1.71 for predicting no change", "least_change_taken_as_resolved": "0.8 eV"}}, "failed": {"a barrier's change between two metals on one substrate": "an error of 0.44 eV, against a bar of 0.40 and 0.38 for predicting no change", "work of separation": "an error in a change of 1.04 J/m², against a bar of 0.45 and 0.54 for predicting no change"}}, "known_limit": "Against measurements of liquid metals on crystals with a gap, this method's works of separation did worse than predicting no change. They are those of ideal, clean faces, and can be many times the measured ones, above all on diamond, SiC and nitrides.", "warnings": ["r²SCAN often makes a magnetic metal's moments too large, as it may MnIr's.", "Nothing tests how far the two crystals would react in time, or whether this interface could be grown. Other faces, endings or oxygen contents can give very different values."], "caution": "Some of these results are doubtful; see the notes after them.", "substrate": {"formula": "InTaO4", "space_group": "P2/c", "lattice_lengths_A": [4.837, 5.782, 5.162], "face": "(110)", "cells_in_the_ending": 1, "outer_planes_before_relaxing": "InTaO₂, O₂ at 0.8 Å, O₂ at 2.0 Å, InTaO₂ at 2.7 Å", "on_the_relaxed_bare_face": "each element's outermost atom lies at a depth of 0.0 Å for O, 0.6 Å for In and 0.7 Å for Ta", "hse06_gap_eV": 5.36, "r2scan_rvv10_gap_without_spin_orbit_coupling_eV": 4.31, "spin_orbit_coupling_included": true, "bare_ionisation_energy_eV": 8.13, "bare_electron_affinity_eV": 2.77}, "film": {"formula": "MnIr", "space_group": "P4/mmm", "lattice_lengths_A": [2.728, 2.728, 3.598], "face": "(112)", "cells_in_the_ending": 1, "outer_planes_before_relaxing": "MnIr, MnIr at 1.3 Å, MnIr at 2.6 Å", "on_the_relaxed_bare_face": "each element's outermost atom lies at a depth of 0.0 Å for Mn and 0.2 Å for Ir", "note": "The lattice lengths are the unstrained crystal's, and the bare levels the strained film's.", "bare_work_function_eV": 4.37}, "fit": "2 cells of MnIr(112) on 1 of InTaO₄(110), with [11-1] along [001], in 38.9 Å² and 96 atoms; the film is strained by −1.5% and −3.0% in the plane and +2.5% along its normal", "values": {"electron_barrier_eV": 1.66, "hole_barrier_eV": 3.7, "work_of_separation_J_per_m2": 2.03, "shortest_distance_across_A": 1.94, "interface_dipole_eV": -0.06}, "standard_errors": {}, "definitions": {"electron_barrier_eV": "The substrate's conduction edge less the Fermi level.", "hole_barrier_eV": "The Fermi level less the substrate's valence edge.", "work_of_separation_J_per_m2": "The energy to part the interface into two relaxed slabs, with the film still strained.", "shortest_distance_across_A": "The shortest distance between an atom of the substrate and one of the film.", "interface_dipole_eV": "How far joining raises the film's levels against the substrate's, from where a common vacuum level puts them."}, "search": ["the learned potential PET-MAD, with D3's dispersion, relaxed 32 placings, and has a work of separation of 2.47 J/m² for this one", "InTaO₄ ends, before relaxing and in one cell of its face, in InTaO₂, O₂ at 0.8 Å, O₂ at 2.0 Å, InTaO₂ at 2.7 Å", "MnIr ends, before relaxing and in one cell of its face, in MnIr, MnIr at 1.3 Å, MnIr at 2.6 Å", "MnIr's (112) is (101) on the fcc-like axes that are often used for it", "the potential has no spin, and was given V in place of Mn", "in the search, magnetic MnIr kept its bulk's structure throughout"], "other_endings": [], "bonding": "shortest distance across 1.94 Å (Mn–O, the film's atom first); contacts within 1.17 times their covalent radii and 0.7 Å of both atoms' shortest: Mn–O 7.7 per nm² at 1.94–2.27 Å, Ir–O 5.1 per nm² at 2.14 Å, Ir–In 5.1 per nm² at 2.63–2.80 Å, Ir–Ta 2.6 per nm² at 3.48 Å", "magnetism": ["bulk MnIr is antiferromagnetic, with 3.4 µB on Mn, which came lowest from 6 collinear starts in VASP's r²SCAN before it was relaxed, by 252 meV for each magnetic atom; longer and non-collinear orders weren't tried, and the real crystal's may differ", "in our DFT code's spheres, which differ from VASP's, its magnetic atoms nearest the interface have 3.4 to 3.8 µB on Mn, against 3.9 µB on Mn at the bare face; inside the slab they have 3.2 µB on Mn", "MnIr's cells are counted as magnetic ones, and its slab's moments needn't cancel", "with spins started as in the bulk, the joined cell has 8.5 µB, and its parts 8.1"], "moments_of_the_structures_atoms_bohr_magnetons": [0.0, 0.0, -0.0, 0.0, -0.0, -0.0, 0.0, -0.0, 0.0, 0.0, 0.0, -0.0, -0.0, 0.0, 0.0, -0.0, -0.0, 0.0, 0.0, 0.0, 0.0, 0.0, 0.0, -0.0, 0.0, 0.0, 0.0, 0.0, -0.0, 0.0, 0.0, -0.0, 0.0, 0.0, 0.0, 0.0, 0.0, 0.0, 0.0, 0.0, 0.0, 0.0, -0.0, 0.0, 0.0, 0.0, 0.0, 0.0, 0.0, 0.0, 0.01, 0.0, 0.0, -0.0, 0.02, 0.02, 0.01, -0.0, 0.01, -0.01, 3.92, 0.01, -3.46, 0.05, 3.32, -0.0, -3.31, 0.0, 3.22, -0.02, -3.26, -0.01, 3.22, -0.02, -3.37, -0.0, 3.4, 0.01, 3.92, 0.03, -3.46, 0.05, 3.33, -0.01, -3.31, 0.0, 3.2, -0.02, -3.28, -0.0, 3.12, -0.07, -3.52, -0.0, 3.83, -0.02], "structure": {"cell_A": [[5.162, 0.0, 0.0], [-0.112, 7.537, 0.0], [0.0, 0.0, 44.8]], "symbols": "O O Ta In O O O O In Ta O O O O Ta In O O O O In Ta O O O O Ta In O O O O In Ta O O O O Ta In O O O O In Ta O O O O Ta In O O O O In Ta O O Mn Ir Mn Ir Mn Ir Mn Ir Mn Ir Mn Ir Mn Ir Mn Ir Mn Ir Mn Ir Mn Ir Mn Ir Mn Ir Mn Ir Mn Ir Mn Ir Mn Ir Mn Ir", "substrate_atoms": 60, "positions_from_the_learned_potential_A": [[1.81, 4.59, 7.2], [1.35, 1.1, 7.14], [1.33, 2.86, 7.86], [1.6, 6.63, 7.78], [4.77, 3.23, 8.28], [3.45, 7.23, 8.41], [2.21, 2.6, 9.49], [0.58, 6.27, 9.58], [4.05, 3.44, 10.21], [4.05, 7.19, 10.14], [4.89, 1.38, 10.39], [3.11, 5.31, 10.42], [2.5, 0.03, 11.19], [0.68, 3.96, 11.26], [1.46, 5.68, 11.45], [1.49, 1.87, 11.47], [4.99, 6.63, 11.99], [3.25, 2.86, 12.15], [2.21, 5.55, 13.18], [0.52, 1.78, 13.34], [3.98, 6.56, 13.85], [4.04, 2.77, 13.87], [4.79, 4.49, 14.06], [3.1, 0.88, 14.1], [2.4, 3.12, 14.93], [0.6, 7.04, 14.97], [1.46, 1.23, 15.16], [1.4, 4.98, 15.17], [4.98, 2.21, 15.69], [3.18, 5.99, 15.85], [2.21, 1.11, 16.89], [0.41, 4.89, 17.05], [3.98, 2.12, 17.56], [3.93, 5.87, 17.58], [4.79, 0.06, 17.77], [2.99, 3.98, 17.81], [2.29, 6.22, 18.64], [0.6, 2.61, 18.67], [1.35, 4.33, 18.87], [1.4, 0.54, 18.88], [4.87, 5.31, 19.4], [3.18, 1.55, 19.56], [2.12, 4.24, 20.61], [0.4, 0.46, 20.76], [3.89, 5.24, 21.26], [3.92, 1.43, 21.28], [4.65, 3.16, 21.47], [2.85, 7.06, 21.51], [2.27, 1.8, 22.32], [0.46, 5.69, 22.43], [1.23, 7.43, 22.58], [1.32, 3.66, 22.52], [4.79, 0.76, 23.1], [3.05, 4.72, 23.35], [1.88, 7.49, 24.31], [0.22, 3.26, 24.25], [3.91, 0.49, 24.97], [4.01, 4.28, 24.89], [0.25, 5.68, 25.43], [2.6, 2.98, 25.47], [2.15, 2.33, 37.66], [4.74, 2.33, 37.66], [0.8, 0.44, 36.31], [3.38, 0.44, 36.31], [4.56, 2.33, 34.97], [1.97, 2.33, 34.97], [3.2, 0.44, 33.62], [0.62, 0.44, 33.62], [1.79, 2.33, 32.27], [4.38, 2.33, 32.27], [0.44, 0.44, 30.92], [3.02, 0.44, 30.92], [4.2, 2.33, 29.57], [1.61, 2.33, 29.57], [2.84, 0.44, 28.22], [0.26, 0.44, 28.22], [1.43, 2.33, 26.88], [4.02, 2.33, 26.88], [2.1, 6.09, 37.66], [4.68, 6.09, 37.66], [0.75, 4.21, 36.31], [3.33, 4.21, 36.31], [4.5, 6.09, 34.97], [1.92, 6.09, 34.97], [3.15, 4.21, 33.62], [0.57, 4.21, 33.62], [1.74, 6.09, 32.27], [4.32, 6.09, 32.27], [0.39, 4.21, 30.92], [2.97, 4.21, 30.92], [4.14, 6.09, 29.57], [1.56, 6.09, 29.57], [2.79, 4.21, 28.22], [0.21, 4.21, 28.22], [1.38, 6.09, 26.88], [3.96, 6.09, 26.88]], "relaxed_positions_A": [[1.81, 4.59, 7.2], [1.35, 1.1, 7.14], [1.33, 2.86, 7.86], [1.6, 6.63, 7.78], [4.77, 3.23, 8.28], [3.45, 7.23, 8.41], [2.21, 2.6, 9.49], [0.58, 6.27, 9.58], [4.05, 3.44, 10.21], [4.05, 7.19, 10.14], [4.89, 1.38, 10.39], [3.11, 5.31, 10.42], [2.5, 0.03, 11.19], [0.68, 3.96, 11.26], [1.46, 5.68, 11.45], [1.49, 1.87, 11.47], [4.99, 6.63, 11.99], [3.25, 2.86, 12.15], [2.21, 5.55, 13.18], [0.52, 1.78, 13.34], [3.98, 6.56, 13.85], [4.04, 2.77, 13.87], [4.79, 4.49, 14.06], [3.1, 0.88, 14.1], [2.4, 3.12, 14.93], [0.6, 7.04, 14.97], [1.46, 1.23, 15.16], [1.4, 4.98, 15.17], [4.98, 2.21, 15.69], [3.18, 5.99, 15.85], [2.21, 1.11, 16.89], [0.41, 4.89, 17.05], [3.98, 2.12, 17.56], [3.93, 5.87, 17.58], [4.79, 0.06, 17.77], [2.99, 3.98, 17.81], [2.29, 6.22, 18.64], [0.6, 2.61, 18.67], [1.35, 4.33, 18.87], [1.4, 0.54, 18.88], [4.87, 5.31, 19.4], [3.18, 1.55, 19.56], [2.11, 4.22, 20.59], [0.42, 0.47, 20.77], [3.88, 5.23, 21.26], [3.94, 1.43, 21.28], [4.67, 3.16, 21.46], [2.87, 7.08, 21.52], [2.33, 1.79, 22.42], [0.48, 5.71, 22.39], [1.25, 7.42, 22.62], [1.3, 3.64, 22.55], [4.87, 0.84, 23.1], [3.04, 4.7, 23.25], [1.92, 7.35, 24.38], [0.2, 3.42, 24.32], [3.88, 0.81, 24.96], [3.97, 4.49, 24.87], [-0.39, 6.22, 25.11], [2.45, 3.6, 25.64], [1.94, 2.63, 37.58], [4.52, 2.63, 37.58], [0.59, 0.75, 36.23], [3.17, 0.75, 36.23], [4.34, 2.63, 34.88], [1.76, 2.63, 34.88], [2.99, 0.75, 33.54], [0.41, 0.75, 33.54], [1.58, 2.63, 32.19], [4.16, 2.63, 32.19], [0.26, 0.74, 30.86], [2.83, 0.75, 30.88], [4.01, 2.64, 29.56], [1.42, 2.65, 29.51], [2.63, 0.7, 28.26], [0.07, 0.78, 28.23], [1.15, 2.61, 26.7], [3.77, 2.53, 26.95], [1.88, 6.4, 37.58], [4.47, 6.4, 37.58], [0.53, 4.51, 36.23], [3.11, 4.51, 36.23], [4.29, 6.4, 34.88], [1.7, 6.4, 34.88], [2.93, 4.51, 33.54], [0.35, 4.51, 33.54], [1.52, 6.4, 32.19], [4.11, 6.4, 32.19], [0.19, 4.51, 30.86], [2.77, 4.51, 30.88], [3.94, 6.4, 29.55], [1.34, 6.38, 29.53], [2.55, 4.55, 28.18], [-0.03, 4.52, 28.15], [1.26, 6.58, 26.41], [3.79, 6.43, 27.0]], "largest_force_eV_per_A": 0.064}, "notes_on_the_results": {"warnings": ["The crystals have begun to react or mix, and the values include that. These atoms have lost at least half of their shortest bonds to their own crystal, and are bonded to the other: 1 O of InTaO₄ (from In to Mn)."]}, "run_times": ["structure search with the learned potential PET-MAD and D3 (96 atoms): 278 s on 16 vCPUs (AMD EPYC).", "r²SCAN+rVV10 potentials and edges of a bulk crystal in our DFT code (12 atoms): 5 s on 16 vCPUs (AMD EPYC).", "HSE06 band edges of a bulk crystal in our DFT code (12 atoms): 8 s on 16 vCPUs (AMD EPYC).", "r²SCAN+rVV10 relaxation of a slab in our DFT code, 4 runs (36 to 96 atoms): 35 to 1,377 s each on 16 vCPUs (AMD EPYC).", "r²SCAN+rVV10 single point of a slab in our DFT code (96 atoms): 120 s on 60 vCPUs (AMD EPYC).", "r²SCAN+rVV10 single point of a slab in our DFT code, 2 runs (36 to 60 atoms): 37 to 61 s each on 16 vCPUs (AMD EPYC)."]}